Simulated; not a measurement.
{"series": "Adsorption of MeOH on hydroxylated Al₂O₃, beyond DFT", "what_changes": "its form and face", "about": "These values are gathered from the members' own records, and the series may have further members that aren't given here. A pair of members is compared in the methods that have both. The methods disagree on it if two put it in opposite orders, each by more than any stated margin, and it's otherwise too close to tell if one is within that margin. Signs are counted likewise. A percentage is null where the mean size is within the margin. Agreement between methods doesn't show that they're right.", "quantities": [{"quantity": "adsorption energy, in eV", "methods_and_checks": ["Plane-wave PAW DFT, with one adsorbate in a periodic slab's cell. A learned potential proposed the poses, r²SCAN+rVV10 relaxed the best, and the other functionals took its lowest structure, which they relaxed again on metals and left as it was elsewhere, so another form may be lower in them. Each value is for the lowest structure found in which the adsorbate stays whole, counted from the clean slab and the free adsorbate, and is negative for binding. A member that reacted in every start, or in effect in its lowest structure, is missing. Reactions weren't searched for and no barrier was calculated, so a member with no remark on a lower product may be only metastable too. Members can also differ in their cell, as each one's coverage shows, and unlike surfaces in their slab's thickness and in how fully they're ended. The methods beyond DFT are single points on r²SCAN+rVV10's structures. The RPA takes the whole slab and PBEsol's orbitals, and rSE adds renormalised single excitations. A CCSD(T)-corrected value is RPA+rSE's on the slab, or failing that r²SCAN+rVV10's, plus CCSD(T)'s difference from it on a capped cluster."], "members": [{"member": "hydroxylated α-Al₂O₃(0001), with 15.3 bridging OH per nm²", "note": "0.7 per nm²; hydrogen-bonded; in r²SCAN+rVV10 its class is unchecked against measurements; in RPA+rSE its class is unchecked against measurements", "RPA+rSE": -0.67, "RPA": -0.54, "r²SCAN+rVV10": -0.73, "rev-vdW-DF2": -0.68, "RPBE-D3": -0.67, "HSE06-D3": -0.71, "ωB97M-V": -0.68}, {"member": "amorphous Al₂O₃ with 7.2 OH per nm²", "note": "0.9 per nm²; O bonded to the surface's Al at 1.98 Å; counted from a metastable form of the clean slab; in r²SCAN+rVV10 its class is unchecked against measurements; in RPA+rSE its class is unchecked against measurements", "RPA+rSE": -1.09, "RPA": -0.96, "r²SCAN+rVV10": -1.1, "rev-vdW-DF2": -0.98, "RPBE-D3": -0.9, "HSE06-D3": -1.01, "ωB97M-V": -1.1}], "agreement": {"margin": 0.05, "all methods": {"on_each_member's_sign": {"agree": 2, "disagree": 0}, "on_each_pair's_order": {"agree": 1, "disagree": 0}}, "RPA against RPA+rSE": {"on_each_member's_sign": {"agree": 2, "disagree": 0}, "on_each_pair's_order": {"agree": 1, "disagree": 0}, "mean_difference": 0.13, "mean_absolute_difference_as_percent_of_the_mean_size": 14.8, "mean_absolute_difference_in_changes_between_members_as_percent_of_their_mean_size": 0.0}, "r²SCAN+rVV10 against RPA+rSE": {"on_each_member's_sign": {"agree": 2, "disagree": 0}, "on_each_pair's_order": {"agree": 1, "disagree": 0}, "mean_difference": -0.035, "mean_absolute_difference_as_percent_of_the_mean_size": 4.0, "mean_absolute_difference_in_changes_between_members_as_percent_of_their_mean_size": 11.9}, "rev-vdW-DF2 against RPA+rSE": {"on_each_member's_sign": {"agree": 2, "disagree": 0}, "on_each_pair's_order": {"agree": 1, "disagree": 0}, "mean_difference": 0.05, "mean_absolute_difference_as_percent_of_the_mean_size": 6.8, "mean_absolute_difference_in_changes_between_members_as_percent_of_their_mean_size": 28.6}, "RPBE-D3 against RPA+rSE": {"on_each_member's_sign": {"agree": 2, "disagree": 0}, "on_each_pair's_order": {"agree": 1, "disagree": 0}, "mean_difference": 0.095, "mean_absolute_difference_as_percent_of_the_mean_size": 10.8, "mean_absolute_difference_in_changes_between_members_as_percent_of_their_mean_size": 45.2}, "HSE06-D3 against RPA+rSE": {"on_each_member's_sign": {"agree": 2, "disagree": 0}, "on_each_pair's_order": {"agree": 1, "disagree": 0}, "mean_difference": 0.02, "mean_absolute_difference_as_percent_of_the_mean_size": 6.8, "mean_absolute_difference_in_changes_between_members_as_percent_of_their_mean_size": 28.6}, "ωB97M-V against RPA+rSE": {"on_each_member's_sign": {"agree": 2, "disagree": 0}, "on_each_pair's_order": {"agree": 1, "disagree": 0}, "mean_difference": -0.01, "mean_absolute_difference_as_percent_of_the_mean_size": 1.1, "mean_absolute_difference_in_changes_between_members_as_percent_of_their_mean_size": 0.0}}}]}